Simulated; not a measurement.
{"material": "amorphous Al₅₁Sr₂₉Si₂₀ oxide", "family": "silicate, aluminate and oxynitride glasses", "design": {"Al": 51, "Mg": 0, "Sr": 29, "La": 0, "Y": 0, "Sc": 0, "Ta": 0, "Ti": 0, "nitrogen": 0}, "nominal_atomic_percent": {"Al": 20.77, "Sr": 11.81, "Si": 8.15, "O": 59.27}, "method": "One small cell of this glass, which a learned potential quenched from the melt. r²SCAN in the DFT code relaxed the atoms without spin, in a cell whose volume the potential had set, and HSE06 was run on the result. A gap lies between a cell's highest filled and lowest empty levels at Γ, so tail and defect states count. The formation energy is from the elements' crystals and O₂ and N₂ molecules, with no correction. The quench is many orders of magnitude faster than any real melt's, and the glass has no hydrogen or pores, so a deposited film may be denser or lighter. This composition may crystallise or unmix when it is really melted.", "check_against_measurements": "None of these values has been checked against measurements.", "atoms_in_the_cell": {"Al": 16, "O": 45, "Si": 6, "Sr": 9}, "shows_crystalline_order": false, "formation_energy_ev_per_atom": -3.174, "r2scan_gap_ev": 4.143, "hse06_gap_ev": 5.192, "relaxation": {"converged": true, "steps": 8, "energy_change_ev": -0.055, "largest_force_left_ev_per_angstrom": 0.026}, "structure_from_the_learned_potential": {"cubic_cell_side_angstrom": 10.217, "positions_angstrom": {"Al": [[10.141, 4.54, 3.323], [4.556, 1.689, 2.307], [3.152, 0.476, 5.731], [1.194, 7.308, 2.419], [6.06, 1.715, 5.102], [0.738, 9.383, 4.706], [4.314, 5.619, 6.441], [0.148, 4.035, 5.923], [1.889, 6.259, 5.151], [7.579, 4.34, 4.414], [3.989, 8.932, 2.928], [1.595, 2.051, 3.438], [3.785, 2.558, 7.385], [9.131, 8.597, 2.029], [6.734, 7.141, 3.497], [0.811, 1.949, 8.15]], "O": [[0.655, 4.389, 1.617], [9.13, 3.096, 0.171], [3.623, 4.252, 7.208], [2.26, 1.699, 7.184], [10.098, 0.56, 8.757], [4.682, 2.444, 8.871], [8.959, 9.622, 0.581], [1.085, 5.424, 6.461], [3.499, 6.983, 7.255], [1.622, 0.685, 4.636], [4.536, 1.633, 6.04], [9.977, 2.973, 7.208], [5.967, 7.227, 9.283], [1.364, 2.821, 9.636], [6.982, 3.132, 5.54], [3.863, 9.574, 4.535], [5.341, 7.834, 2.74], [2.775, 7.883, 2.132], [0.117, 7.383, 1.071], [8.14, 5.727, 8.488], [7.39, 0.884, 9.447], [4.251, 0.042, 1.724], [6.985, 0.285, 5.592], [8.182, 9.831, 3.155], [7.315, 8.013, 4.956], [5.954, 5.921, 7.006], [3.19, 2.546, 2.982], [3.229, 9.542, 7.133], [1.003, 6.03, 3.623], [6.379, 5.477, 3.853], [0.382, 8.742, 3.13], [9.422, 9.455, 5.49], [6.184, 4.505, 9.423], [1.358, 7.939, 8.378], [0.773, 3.342, 4.367], [5.375, 2.819, 1.149], [0.653, 1.783, 1.898], [8.498, 3.964, 2.895], [3.758, 4.646, 0.191], [8.171, 8.91, 8.246], [3.546, 5.83, 4.875], [7.894, 7.346, 2.175], [5.915, 1.685, 3.393], [9.099, 4.98, 5.11], [1.564, 8.027, 5.686]], "Si": [[0.422, 2.986, 0.761], [8.643, 10.095, 9.213], [7.972, 9.522, 4.747], [6.523, 5.914, 8.557], [4.892, 3.592, 10.004], [2.406, 8.174, 7.197]], "Sr": [[8.641, 5.517, 0.685], [5.801, 8.715, 7.061], [7.817, 1.793, 1.77], [6.231, 8.916, 0.68], [9.299, 7.215, 6.929], [2.081, 5.335, 8.862], [7.697, 2.906, 8.089], [1.395, 9.407, 0.138], [4.168, 5.092, 2.641]]}}, "structure_relaxed_by_dft": {"cubic_cell_side_angstrom": 10.217, "positions_angstrom": {"Al": [[10.145, 4.542, 3.322], [4.574, 1.689, 2.296], [3.185, 0.461, 5.713], [1.198, 7.324, 2.418], [6.071, 1.719, 5.095], [0.725, 9.394, 4.699], [4.296, 5.612, 6.434], [0.149, 4.046, 5.932], [1.884, 6.258, 5.151], [7.587, 4.333, 4.412], [4.016, 8.936, 2.922], [1.607, 2.057, 3.443], [3.777, 2.549, 7.392], [9.122, 8.598, 2.037], [6.732, 7.132, 3.492], [0.809, 1.962, 8.169]], "O": [[0.66, 4.391, 1.618], [9.138, 3.092, 0.172], [3.626, 4.245, 7.218], [2.252, 1.691, 7.192], [10.084, 0.571, 8.759], [4.639, 2.42, 8.894], [8.98, 9.615, 0.583], [1.081, 5.443, 6.466], [3.47, 6.968, 7.26], [1.646, 0.675, 4.641], [4.541, 1.634, 6.042], [9.988, 3.015, 7.245], [5.935, 7.214, 9.255], [1.382, 2.806, 9.663], [6.993, 3.131, 5.552], [3.917, 9.568, 4.538], [5.349, 7.825, 2.723], [2.766, 7.923, 2.135], [0.125, 7.374, 1.068], [8.12, 5.73, 8.472], [7.397, 0.895, 9.475], [4.283, 0.039, 1.714], [6.98, 0.279, 5.584], [8.161, 9.82, 3.155], [7.313, 8.008, 4.955], [5.939, 5.919, 6.985], [3.207, 2.533, 2.993], [3.245, 9.535, 7.129], [0.985, 6.053, 3.626], [6.382, 5.465, 3.845], [0.375, 8.754, 3.123], [9.414, 9.457, 5.497], [6.161, 4.492, 9.393], [1.343, 7.968, 8.368], [0.79, 3.355, 4.371], [5.376, 2.841, 1.145], [0.652, 1.791, 1.915], [8.505, 3.97, 2.889], [3.748, 4.651, 0.187], [8.149, 8.896, 8.286], [3.537, 5.834, 4.866], [7.904, 7.33, 2.178], [5.923, 1.694, 3.391], [9.104, 4.98, 5.106], [1.574, 8.036, 5.67]], "Si": [[0.424, 2.987, 0.771], [8.636, 10.102, 9.225], [7.963, 9.519, 4.744], [6.505, 5.903, 8.532], [4.873, 3.587, 9.997], [2.402, 8.174, 7.188]], "Sr": [[8.62, 5.5, 0.694], [5.785, 8.689, 7.014], [7.827, 1.787, 1.767], [6.227, 8.883, 0.66], [9.298, 7.238, 6.94], [2.088, 5.332, 8.872], [7.711, 2.915, 8.103], [1.4, 9.446, 0.154], [4.175, 5.055, 2.637]]}}, "run_times": ["a learned potential's quench at 7 K/ps in LAMMPS, 4 melts to a run, 4 runs (398 to 403 atoms): 4,617 to 4,876 s each on 4 vCPUs (Intel Xeon).", "a learned potential's quench of 6 small cells in LAMMPS (79 atoms): 135 s on 4 vCPUs (Intel Xeon).", "r²SCAN relaxation, 6 runs (76 to 79 atoms): 25 to 61 s each on 16 vCPUs (AMD EPYC, Intel Xeon).", "r²SCAN single point, 6 runs (76 to 79 atoms): 5 to 16 s each on 16 vCPUs (AMD EPYC, Intel Xeon).", "HSE06 single point, 6 runs (76 to 79 atoms): 14 to 71 s each on 16 vCPUs (AMD EPYC, Intel Xeon)."]}